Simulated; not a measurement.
{"series": "In clusters on bare CoSi₂(111), ending in a Si–Co–Si trilayer", "what_changes": "the number of atoms", "about": "These values are gathered from the members' own records, and the series may have further members that aren't given here. A pair of members is compared in the methods that have both. The methods disagree on it if two put it in opposite orders, each by more than any stated margin, and it's otherwise too close to tell if one is within that margin. Signs are counted likewise. A percentage is null where the mean size is within the margin. Agreement between methods doesn't show that they're right.", "quantities": [{"quantity": "binding of the last atom, against a lone adatom, in eV", "methods_and_checks": ["Slab DFT in our DFT code, on the lowest flat and heaped clusters that a search with learned potentials and DFT found. Each semilocal method relaxed those, and any hybrid's or VASP's values are single points. A positive binding is a gain. One that breaks or much stretches a bond of the slab counts as reacted, and is used only where no other was found, or where most clusters react. A cluster is heaped if an atom sits on top of others, or stands over 1.2 Å above one and clearly further from the slab, so an upright one counts. Any other is called flat, and can be tilted, puckered or even three-dimensional. Either may be a saddle. This method missed our own marks against measurements. In r²SCAN+rVV10, dimers' binding on metals had a median error of 47% (0.09 eV; always guessing the measured median gives 34%), too strong in 6 of 14, with the right sign in 10 of 11 changes over 0.1 eV. Lone atoms' binding, nearly all on metals, had a median error of 26% (0.53 eV; always guessing the measured median gives 15%), too strong in 21 of 26, with the right sign in 48 of 62 changes over 0.1 eV. Whether the flat cluster of six is the lower gave the observed wetting in 50 of 59 pairs, and wrongly said 'wets' in 9 and 'does not wet' in 0, while guessing that metals alone are wetted gets 50. No nitride, silica or passivated face was among these. The search can miss a form's lowest cluster, and the slab, its mesh or a sheet's cell can be too small. A search of twice the effort from another seed, on 25 random pairs whose surface mostly stays intact, ended over 0.1 eV lower for 8 of 129 structures and as much higher for 1 (by at most 1.2 eV, or 11% of that one's binding against free atoms). It found 6 forms that the first hadn't, and missed 3. With a denser mesh (and a metal one layer thicker) or a wider sheet, the binding per atom of 12 clusters of four against free atoms moved by at most 0.09 eV (2%). Heaped less flat moved by at most 0.11 eV (10% of its mean size), but for one case whose new search missed the lowest heap, by 2.0 eV."], "members": [{"member": "2 atoms", "r²SCAN+rVV10": -0.21, "RPBE": -0.1}, {"member": "3 atoms", "r²SCAN+rVV10": -0.17, "RPBE": -0.13}, {"member": "4 atoms", "r²SCAN+rVV10": -0.18, "RPBE": -0.17}, {"member": "5 atoms", "note": "Its flat form's atoms differ in height by 1.2 Å, so that form isn't a level layer. Its own record lists doubts.", "r²SCAN+rVV10": -0.79, "RPBE": -1.07}, {"member": "6 atoms", "note": "Its own record lists doubts.", "r²SCAN+rVV10": -0.96, "RPBE": -0.94}], "agreement": {"margin": 0.05, "RPBE against r²SCAN+rVV10": {"on_each_member's_sign": {"agree": 5, "disagree": 0}, "on_each_pair's_order": {"agree": 6, "disagree": 1, "too_close_to_tell": 3}, "mean_difference": -0.02, "mean_absolute_difference_as_percent_of_the_mean_size": 19.9, "mean_absolute_difference_in_changes_between_members_as_percent_of_their_mean_size": 37.0}}}]}